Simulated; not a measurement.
{"material": "P2₁/m ZrSe₃(001) on R3m KBrO₃(11-20)", "family": "junctions of semiconductors and insulators", "design": {"substrate": "KBrO3", "film": "ZrSe3", "fit": 1}, "method": "One abrupt interface between two stoichiometric slabs in vacuum, at 0 K, with the film strained to the substrate. Indices are on the axes of each space group's standard setting. Each crystal was relaxed beforehand in r²SCAN+rVV10 in VASP. The learned potential PET-MAD ranked its faces and endings, and with D3 chose the arrangement, and but for magnetic metals and some other magnets set the film's thinning and inner displacements and each slab's far face, which DFT holds as they are. r²SCAN+rVV10 in our DFT code (PAW, 480 eV, dipole correction) relaxed up to 6 Å on each side of the interface, and the same atoms of each slab alone, for up to three pairs of endings. The values are those of the pair with the highest work of separation less the cost of its two cuts, which is the potential's less what the bare slabs gain in DFT. Band edges are those of the unstrained bulk crystals in HSE06, plus any spin–orbit shift from r²SCAN in VASP, lined up by the atoms' potentials in each slab's middle, and followed to the interface along any field there.", "check_against_measurements": {"summary": "The valence offsets were compared with published measurements on 103 pairs, whatever face was measured, and the conduction offsets on 40, many of them derived from measured gaps. They were 0.91 and 0.93 eV off (root mean square). Half of the valence offsets were within 0.38 eV, but 19 missed by over 1 eV, and the worst by 3.9 eV. Sorted afterwards, those with a face that is said to be made neutral by a partly filled plane, or with a warning of a field, did no better than predicting no change, and those with a gap of over 6 eV were about 1.2 eV off. The work and the dipole are unchecked. About a fifth of the library was added after this comparison: most of its magnets, ordered alloys and semimetals, every crystal of over 24 atoms, and those with Pr, Nd or a noble gas.", "properties": {"valence offset": {"bar": "missed, with a mean error in a change of 0.92 eV, against a bar of 0.35 and 1.76 for predicting no change", "least_change_taken_as_resolved": "0.95 eV"}, "conduction offset": {"bar": "missed, with a mean error in a change of 0.70 eV, against a bar of 0.35 and 1.42 for predicting no change", "least_change_taken_as_resolved": "0.95 eV"}}}, "warnings": ["Nothing tests how far the two crystals would react in time, or whether this interface could be grown. Other faces, endings or oxygen contents can give very different values."], "substrate": {"formula": "KBrO3", "space_group": "R3m", "lattice_lengths_A": [5.903, 5.903, 7.981], "face": "(11-20)", "cells_in_the_ending": 1, "outer_planes_before_relaxing": "O, KBrO at 1.3 Å, O at 2.6 Å, O at 3.0 Å", "on_the_relaxed_bare_face": "each element's outermost atom lies at a depth of 0.0 Å for O, 0.9 Å for Br and 1.2 Å for K", "hse06_gap_eV": 4.78, "r2scan_rvv10_gap_without_spin_orbit_coupling_eV": 3.89, "spin_orbit_coupling_included": true, "bare_ionisation_energy_eV": 7.2, "bare_electron_affinity_eV": 2.41}, "film": {"formula": "ZrSe3", "space_group": "P2_1/m", "lattice_lengths_A": [5.418, 3.761, 9.544], "face": "(001)", "cells_in_the_ending": 1, "outer_planes_before_relaxing": "Se₂, Zr at 1.7 Å, Se at 2.6 Å", "on_the_relaxed_bare_face": "each element's outermost atom lies at a depth of 0.0 Å for Se and 1.7 Å for Zr", "note": "The lattice lengths are the unstrained crystal's, and the bare levels the strained film's.", "hse06_gap_eV": 0.95, "r2scan_rvv10_gap_without_spin_orbit_coupling_eV": 0.56, "spin_orbit_coupling_included": true, "bare_ionisation_energy_eV": 5.64, "bare_electron_affinity_eV": 4.7}, "fit": "4 cells of ZrSe₃(001) on 3 of KBrO₃(11-20), with [010] along [2-201], in 81.6 Å² and 201 atoms; the film is strained by +4.4% and −4.1% in the plane and +0.6% along its normal", "values": {"valence_offset_eV": 1.45, "conduction_offset_eV": -2.39, "work_of_separation_J_per_m2": 0.21, "shortest_distance_across_A": 3.06, "interface_dipole_eV": -0.1, "alignment": "straddling (type I), with the lower conduction edge in ZrSe₃ and the higher valence edge in ZrSe₃"}, "standard_errors": {}, "definitions": {"valence_offset_eV": "The film's valence edge less the substrate's.", "conduction_offset_eV": "The film's conduction edge less the substrate's.", "work_of_separation_J_per_m2": "The energy to part the interface into two relaxed slabs, with the film still strained.", "shortest_distance_across_A": "The shortest distance between an atom of the substrate and one of the film.", "interface_dipole_eV": "How far joining raises the film's levels against the substrate's, from where a common vacuum level puts them."}, "search": ["the learned potential PET-MAD, with D3's dispersion, relaxed 32 placings, and has a work of separation of 0.20 J/m² for this one", "KBrO₃ ends, before relaxing and in one cell of its face, in O, KBrO at 1.3 Å, O at 2.6 Å, O at 3.0 Å", "ZrSe₃ ends, before relaxing and in one cell of its face, in Se₂, Zr at 1.7 Å, Se at 2.6 Å"], "other_endings": [], "bonding": "shortest distance across 3.06 Å (Se–O, the film's atom first); contacts within 1.17 times their covalent radii and 0.7 Å of both atoms' shortest: none", "structure": {"cell_A": [[-3.737, 6.291, 0.0], [-9.234, -6.291, 0.0], [0.0, 0.0, 61.44]], "symbols": "O K Br O O O K Br O O O K Br O O O K Br O O O K Br O O O K Br O O O K Br O O O K Br O O O K Br O O O K Br O O O K Br O O O K Br O O O K Br O O O K Br O O O K Br O O O K Br O O O K Br O O O K Br O O O K Br O O O K Br O O O K Br O O Se Se Zr Se Se Zr Se Se Se Se Zr Se Se Zr Se Se Se Se Zr Se Se Zr Se Se Se Se Zr Se Se Zr Se Se Se Se Zr Se Se Zr Se Se Se Se Zr Se Se Zr Se Se Se Se Zr Se Se Zr Se Se Se Se Zr Se Se Zr Se Se Se Se Zr Se Se Zr Se Se Se Se Zr Se Se Zr Se Se Se Se Zr Se Se Zr Se Se Se Se Zr Se Se Zr Se Se", "substrate_atoms": 105, "positions_from_the_learned_potential_A": [[-2.18, -1.43, 6.78], [-0.07, -0.01, 7.96], [-6.1, 3.47, 7.66], [-4.59, 2.8, 7.78], [-6.42, 4.04, 9.19], [-6.65, 1.01, 9.5], [-4.14, 3.01, 10.76], [-2.19, -0.02, 10.8], [-4.31, 5.88, 10.81], [-6.68, 0.98, 12.12], [-6.39, 4.13, 12.44], [-3.85, 6.15, 13.76], [-6.22, 3.1, 13.76], [-4.59, 2.72, 13.76], [-6.39, 4.13, 15.08], [-6.68, 0.98, 15.4], [-4.14, 3.0, 16.71], [-2.19, -0.04, 16.71], [-4.3, 5.87, 16.71], [-6.68, 0.98, 18.03], [-6.39, 4.13, 18.35], [-3.85, 6.15, 19.66], [-6.22, 3.1, 19.66], [-4.59, 2.72, 19.66], [-6.39, 4.13, 20.98], [-6.68, 0.98, 21.3], [-4.14, 3.0, 22.63], [-2.2, -0.03, 22.62], [-4.31, 5.88, 22.63], [-6.67, 1.0, 23.93], [-6.41, 4.0, 24.18], [-0.14, 0.16, 25.5], [-6.08, 3.38, 25.69], [-4.57, 2.69, 25.55], [-5.86, 4.76, 26.6], [-10.83, -1.43, 6.78], [-8.72, -0.01, 7.96], [-11.01, -2.82, 7.66], [-9.5, -3.49, 7.78], [-11.33, -2.25, 9.19], [-2.33, 1.01, 9.5], [-9.06, -3.28, 10.76], [-10.84, -0.02, 10.8], [-9.22, -0.41, 10.81], [-2.36, 0.98, 12.12], [-11.3, -2.17, 12.44], [-8.76, -0.14, 13.76], [-1.9, 3.1, 13.76], [-9.5, -3.57, 13.76], [-11.3, -2.17, 15.08], [-2.36, 0.98, 15.4], [-9.05, -3.29, 16.71], [-10.84, -0.04, 16.71], [-9.21, -0.42, 16.71], [-2.36, 0.98, 18.03], [-11.3, -2.17, 18.35], [-8.76, -0.14, 19.66], [-1.9, 3.1, 19.66], [-9.5, -3.57, 19.66], [-11.3, -2.17, 20.98], [-2.36, 0.98, 21.3], [-9.07, -3.26, 22.63], [-10.86, -0.0, 22.64], [-9.23, -0.38, 22.67], [-2.34, 0.99, 23.93], [-11.33, -2.27, 24.18], [-8.72, 0.1, 25.48], [-11.05, -2.69, 25.76], [-9.53, -3.36, 25.75], [-10.88, -1.21, 26.5], [-6.5, -1.43, 6.78], [-4.4, -0.01, 7.96], [-6.69, -2.82, 7.66], [-5.17, -3.49, 7.78], [-7.0, -2.25, 9.19], [-10.98, 1.01, 9.5], [-8.47, 3.01, 10.76], [-6.51, -0.02, 10.8], [-4.89, -0.41, 10.81], [-11.01, 0.98, 12.12], [-6.98, -2.17, 12.44], [-4.44, -0.14, 13.76], [-6.81, -3.19, 13.76], [-8.92, 2.72, 13.76], [-6.98, -2.17, 15.08], [-11.01, 0.98, 15.4], [-8.47, 3.0, 16.71], [-6.52, -0.04, 16.71], [-4.89, -0.42, 16.71], [-11.01, 0.98, 18.03], [-6.98, -2.17, 18.35], [-4.44, -0.14, 19.66], [-6.81, -3.19, 19.66], [-8.92, 2.72, 19.66], [-6.98, -2.17, 20.98], [-11.01, 0.98, 21.3], [-8.48, 3.0, 22.63], [-6.52, -0.02, 22.62], [-4.9, -0.42, 22.63], [-11.02, 1.04, 23.93], [-7.03, -2.24, 24.2], [-4.38, -0.06, 25.49], [-6.72, -2.79, 25.73], [-5.18, -3.4, 25.65], [-6.59, -1.38, 26.6], [-7.83, 2.16, 54.66], [-5.23, 4.1, 54.64], [-3.28, 3.14, 52.99], [-5.6, 1.55, 52.05], [-4.23, 4.7, 50.99], [-6.54, 3.12, 50.06], [-4.62, 2.23, 48.41], [-6.55, 0.89, 48.36], [-4.32, 4.64, 45.16], [-6.26, 3.3, 45.11], [-4.34, 2.41, 43.46], [-6.66, 0.83, 42.54], [-5.28, 3.98, 41.46], [-7.59, 2.41, 40.54], [-5.68, 1.52, 38.89], [-2.99, 3.32, 38.84], [-5.37, 3.92, 35.64], [-7.31, 2.58, 35.59], [-5.39, 1.69, 33.94], [-3.09, 3.26, 33.03], [-6.33, 3.26, 31.95], [-4.03, 4.83, 31.02], [-6.66, 0.72, 29.38], [-4.07, 2.7, 29.31], [-3.22, 5.31, 54.66], [-9.85, 0.96, 54.64], [-7.9, -0.01, 52.99], [-10.22, -1.6, 52.05], [-8.85, 1.56, 50.99], [-11.16, -0.02, 50.06], [-9.24, -0.91, 48.41], [-11.17, -2.26, 48.36], [-8.94, 1.49, 45.16], [-10.87, 0.15, 45.11], [-8.96, -0.74, 43.46], [-11.27, -2.31, 42.54], [-9.89, 0.84, 41.46], [-12.21, -0.74, 40.54], [-10.29, -1.63, 38.89], [-7.6, 0.17, 38.84], [-9.99, 0.78, 35.64], [-11.93, -0.56, 35.59], [-10.01, -1.46, 33.94], [-7.7, 0.1, 33.0], [-10.95, 0.12, 31.95], [-8.65, 1.68, 31.01], [-11.27, -2.43, 29.45], [-8.69, -0.45, 29.29], [-5.97, -0.98, 54.66], [-3.36, 0.96, 54.64], [-1.42, -0.01, 52.99], [-3.73, -1.6, 52.05], [-2.36, 1.56, 50.99], [-4.67, -0.02, 50.06], [-2.76, -0.91, 48.41], [-4.68, -2.26, 48.36], [-2.45, 1.49, 45.16], [-4.39, 0.15, 45.11], [-2.47, -0.74, 43.46], [-4.79, -2.31, 42.54], [-3.41, 0.84, 41.46], [-5.73, -0.74, 40.54], [-3.81, -1.63, 38.89], [-1.12, 0.17, 38.84], [-3.51, 0.78, 35.64], [-5.44, -0.56, 35.59], [-3.52, -1.46, 33.94], [-1.21, 0.12, 33.03], [-4.47, 0.11, 31.95], [-2.16, 1.69, 31.04], [-4.84, -2.47, 29.33], [-2.3, -0.48, 29.47], [-1.35, 2.16, 54.66], [-7.98, -2.19, 54.64], [-6.03, -3.16, 52.99], [-8.35, -4.74, 52.05], [-6.98, -1.59, 50.99], [-9.29, -3.17, 50.06], [-7.37, -4.06, 48.41], [-9.3, -5.41, 48.36], [-7.07, -1.65, 45.16], [-9.01, -2.99, 45.11], [-7.09, -3.88, 43.46], [-9.41, -5.46, 42.54], [-8.03, -2.31, 41.46], [-10.34, -3.88, 40.54], [-8.42, -4.77, 38.89], [-5.73, -2.98, 38.84], [-8.12, -2.37, 35.64], [-10.06, -3.71, 35.59], [-8.14, -4.6, 33.94], [-5.84, -3.03, 33.0], [-9.07, -3.03, 31.95], [-6.77, -1.47, 30.99], [-9.5, -5.63, 29.29], [-6.87, -3.64, 29.36]], "relaxed_positions_A": [[-2.18, -1.43, 6.78], [-0.07, -0.01, 7.96], [-6.1, 3.47, 7.66], [-4.59, 2.8, 7.78], [-6.42, 4.04, 9.19], [-6.65, 1.01, 9.5], [-4.14, 3.01, 10.76], [-2.19, -0.02, 10.8], [-4.31, 5.88, 10.81], [-6.68, 0.98, 12.12], [-6.39, 4.13, 12.44], [-3.85, 6.15, 13.76], [-6.22, 3.1, 13.76], [-4.59, 2.72, 13.76], [-6.39, 4.13, 15.08], [-6.68, 0.98, 15.4], [-4.14, 3.0, 16.71], [-2.19, -0.04, 16.71], [-4.3, 5.87, 16.71], [-6.68, 0.98, 18.03], [-6.39, 4.13, 18.35], [-3.85, 6.15, 19.66], [-6.22, 3.1, 19.66], [-4.59, 2.72, 19.66], [-6.39, 4.13, 20.98], [-6.68, 0.98, 21.3], [-4.15, 2.98, 22.62], [-2.19, -0.03, 22.62], [-4.31, 5.89, 22.62], [-6.67, 1.0, 23.93], [-6.4, 4.0, 24.15], [-0.15, 0.14, 25.49], [-6.08, 3.38, 25.66], [-4.56, 2.72, 25.54], [-5.89, 4.76, 26.57], [-10.83, -1.43, 6.78], [-8.72, -0.01, 7.96], [-11.01, -2.82, 7.66], [-9.5, -3.49, 7.78], [-11.33, -2.25, 9.19], [-2.33, 1.01, 9.5], [-9.06, -3.28, 10.76], [-10.84, -0.02, 10.8], [-9.22, -0.41, 10.81], [-2.36, 0.98, 12.12], [-11.3, -2.17, 12.44], [-8.76, -0.14, 13.76], [-1.9, 3.1, 13.76], [-9.5, -3.57, 13.76], [-11.3, -2.17, 15.08], [-2.36, 0.98, 15.4], [-9.05, -3.29, 16.71], [-10.84, -0.04, 16.71], [-9.21, -0.42, 16.71], [-2.36, 0.98, 18.03], [-11.3, -2.17, 18.35], [-8.76, -0.14, 19.66], [-1.9, 3.1, 19.66], [-9.5, -3.57, 19.66], [-11.3, -2.17, 20.98], [-2.36, 0.98, 21.3], [-9.07, -3.27, 22.63], [-10.85, -0.01, 22.63], [-9.23, -0.38, 22.66], [-2.35, 0.99, 23.93], [-11.32, -2.27, 24.15], [-8.74, 0.1, 25.49], [-11.05, -2.71, 25.72], [-9.51, -3.35, 25.72], [-10.92, -1.24, 26.48], [-6.5, -1.43, 6.78], [-4.4, -0.01, 7.96], [-6.69, -2.82, 7.66], [-5.17, -3.49, 7.78], [-7.0, -2.25, 9.19], [-10.98, 1.01, 9.5], [-8.47, 3.01, 10.76], [-6.51, -0.02, 10.8], [-4.89, -0.41, 10.81], [-11.01, 0.98, 12.12], [-6.98, -2.17, 12.44], [-4.44, -0.14, 13.76], [-6.81, -3.19, 13.76], [-8.92, 2.72, 13.76], [-6.98, -2.17, 15.08], [-11.01, 0.98, 15.4], [-8.47, 3.0, 16.71], [-6.52, -0.04, 16.71], [-4.89, -0.42, 16.71], [-11.01, 0.98, 18.03], [-6.98, -2.17, 18.35], [-4.44, -0.14, 19.66], [-6.81, -3.19, 19.66], [-8.92, 2.72, 19.66], [-6.98, -2.17, 20.98], [-11.01, 0.98, 21.3], [-8.49, 2.99, 22.62], [-6.52, -0.03, 22.62], [-4.9, -0.41, 22.63], [-11.01, 1.04, 23.93], [-7.01, -2.24, 24.18], [-4.4, -0.07, 25.47], [-6.72, -2.8, 25.71], [-5.17, -3.39, 25.65], [-6.63, -1.4, 26.59], [-7.84, 2.16, 54.64], [-5.24, 4.09, 54.62], [-3.29, 3.13, 52.97], [-5.61, 1.54, 52.03], [-4.24, 4.69, 50.97], [-6.55, 3.12, 50.04], [-4.63, 2.23, 48.39], [-6.56, 0.88, 48.33], [-4.33, 4.63, 45.14], [-6.26, 3.29, 45.09], [-4.34, 2.4, 43.44], [-6.66, 0.82, 42.52], [-5.28, 3.97, 41.44], [-7.6, 2.4, 40.52], [-5.68, 1.51, 38.87], [-2.99, 3.31, 38.82], [-5.38, 3.91, 35.62], [-7.31, 2.57, 35.57], [-5.4, 1.68, 33.92], [-3.1, 3.26, 33.03], [-6.33, 3.25, 31.92], [-4.02, 4.83, 31.02], [-6.66, 0.71, 29.34], [-4.08, 2.7, 29.31], [-3.22, 5.3, 54.64], [-9.85, 0.95, 54.62], [-7.91, -0.02, 52.97], [-10.23, -1.6, 52.03], [-8.85, 1.55, 50.97], [-11.17, -0.03, 50.04], [-9.25, -0.92, 48.39], [-11.17, -2.27, 48.33], [-8.94, 1.48, 45.14], [-10.88, 0.14, 45.09], [-8.96, -0.75, 43.44], [-11.28, -2.32, 42.52], [-9.9, 0.83, 41.44], [-12.22, -0.75, 40.52], [-10.3, -1.64, 38.87], [-7.61, 0.16, 38.82], [-10.0, 0.77, 35.62], [-11.93, -0.57, 35.57], [-10.01, -1.46, 33.92], [-7.71, 0.11, 33.0], [-10.95, 0.11, 31.91], [-8.64, 1.68, 30.99], [-11.26, -2.44, 29.43], [-8.7, -0.47, 29.29], [-5.97, -0.99, 54.64], [-3.37, 0.95, 54.62], [-1.42, -0.02, 52.97], [-3.74, -1.6, 52.03], [-2.37, 1.55, 50.97], [-4.68, -0.03, 50.04], [-2.76, -0.92, 48.39], [-4.69, -2.27, 48.33], [-2.46, 1.48, 45.14], [-4.39, 0.14, 45.09], [-2.48, -0.75, 43.44], [-4.79, -2.32, 42.52], [-3.41, 0.83, 41.44], [-5.73, -0.75, 40.52], [-3.81, -1.64, 38.87], [-1.12, 0.16, 38.82], [-3.51, 0.77, 35.62], [-5.45, -0.57, 35.57], [-3.53, -1.46, 33.92], [-1.22, 0.12, 33.02], [-4.47, 0.11, 31.92], [-2.15, 1.69, 31.02], [-4.83, -2.46, 29.31], [-2.29, -0.48, 29.44], [-1.35, 2.16, 54.64], [-7.98, -2.2, 54.62], [-6.04, -3.16, 52.97], [-8.36, -4.75, 52.03], [-6.99, -1.6, 50.97], [-9.3, -3.18, 50.04], [-7.38, -4.07, 48.39], [-9.31, -5.41, 48.33], [-7.08, -1.66, 45.14], [-9.01, -3.0, 45.09], [-7.09, -3.89, 43.44], [-9.41, -5.47, 42.52], [-8.03, -2.32, 41.44], [-10.35, -3.89, 40.52], [-8.43, -4.78, 38.87], [-5.74, -2.98, 38.82], [-8.13, -2.38, 35.62], [-10.06, -3.72, 35.57], [-8.15, -4.61, 33.92], [-5.84, -3.04, 33.0], [-9.07, -3.03, 31.92], [-6.77, -1.47, 30.99], [-9.48, -5.62, 29.28], [-6.86, -3.64, 29.34]], "largest_force_eV_per_A": 0.021}, "run_times": ["structure search with the learned potential PET-MAD and D3 (201 atoms): 717 s on 16 vCPUs (AMD EPYC).", "r²SCAN+rVV10 potentials and edges of a bulk crystal in our DFT code, 2 runs (5 to 8 atoms): 6 to 10 s each on 16 vCPUs (AMD EPYC).", "HSE06 band edges of a bulk crystal in our DFT code, 2 runs (5 to 8 atoms): 9 to 13 s each on 16 vCPUs (AMD EPYC).", "r²SCAN+rVV10 relaxation of a slab in our DFT code, 3 runs (96 to 201 atoms): 68 to 434 s each on 16 vCPUs (AMD EPYC).", "r²SCAN+rVV10 single point of a slab in our DFT code, 3 runs (96 to 201 atoms): 40 to 442 s each on 16 vCPUs (AMD EPYC, Intel Xeon)."]}